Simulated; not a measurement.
{"step": "Hf(NH3)Cl4* → Hf(HCl)(NH2)Cl3*", "face": "HfN(100)", "method": "r²SCAN+rVV10 single points in two plane-wave PAW programs, our DFT code and VASP 6.6.1 (at 600 eV, mostly on its GW or hard potentials, with real-space projectors and from a rough start in RPBE), on a saddle and the minima on its two sides, as rev-vdW-DF2 made them from a learned potential's path. They share the slab of 80 atoms, the k-mesh and the smearing. Both values are without spin, so that they can be compared. rev-vdW-DF2 found no moment at the saddle, though r²SCAN may have a lower, magnetic state. The minima needn't be the lowest states of the reactants and products, and a star marks what is adsorbed. This tests the programs, and says nothing of the functional's own error.", "bonded": {"before": "Hf to 4 Hf and 1 N; Cl to 1 Hf (×3); N to 1 Hf", "top": "Hf to 4 Hf and 1 N; Cl to 1 Hf (×3); N to 1 Hf", "after": "Hf to 4 Hf and 1 N; Cl to 1 Hf (×3); N to 1 Hf"}, "top_above_the_minimum_before_it_eV": {"our DFT code": 0.565, "VASP": 0.559, "difference": "0.006 eV, 1.1% of their mean size"}, "top_above_the_minimum_after_it_eV": {"our DFT code": 0.017, "VASP": 0.014, "difference": "0.003 eV, of values near zero"}, "run_times": ["r²SCAN+rVV10 single point on a slab in our DFT code, with a search for lower electronic states, 3 runs (89 atoms): 222 to 267 s each on 16 vCPUs (AMD EPYC, Intel Xeon)."]}